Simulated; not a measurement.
{"series": "Core-level shifts of the host's atoms around a guest on a site of Hf next to Al on a site of Hf in monoclinic HfO₂", "what_changes": "the guest and the charge, and with them at times the shape or the kind of site", "about": "These values are gathered from the members' own records, and the series may have further members that aren't given here. A pair of members is compared in the methods that have both. The methods disagree on it if two put it in opposite orders, each by more than any stated margin, and it's otherwise too close to tell if one is within that margin. Signs are counted likewise. A percentage is null where the mean size is within the margin. Agreement between methods doesn't show that they're right.", "quantities": [{"quantity": "the O 1s shift of any O that is bonded to H, or else of the defect's own O, or else of the one whose bonds it changes most, or if our count of bonds finds none, of the one within 5.5 Å that has the largest initial-state shift, against its own site in the perfect crystal (or, if it's on none, the mean of the sites), in eV", "methods_and_checks": ["Each is a ΔSCF shift in VASP, with a whole core hole, on r²SCAN's structure in a cell of 144 sites, and is positive for a higher binding energy. A small v is a vacancy. This method missed its lab check: r²SCAN's shifts of hosts' atoms were a mean 56% off those measured for the same bonds at surfaces, at interfaces and in films, mostly too large at charged defects and too small at neutral ones, and its shifts of guests were 89% off. That of Si–H in silicon had the wrong sign, and no metal's line was checked."], "members": [{"member": "Al_Hf–Al_Hf(-2)", "note": "The O is on or near a site of its own, 1.9 Å from the nearest part of the defect, and has 1 Al at 1.92 Å and 2 Hf at 2.11 to 2.15 Å.", "r²SCAN": -1.02, "HSE06": -1.08, "PBEsol": -0.98}, {"member": "Al_Hf–Al_Hf(0)", "note": "The O is on or near a site of its own, 1.9 Å from the nearest part of the defect, and has 1 O at 1.48 Å, 1 Al at 1.86 Å and 1 Hf at 2.36 Å.", "r²SCAN": 1.97, "HSE06": 2.03, "PBEsol": 1.86}], "agreement": {"margin": 0.1, "all methods": {"on_each_member's_sign": {"agree": 2, "disagree": 0}, "on_each_pair's_order": {"agree": 1, "disagree": 0}}, "HSE06 against r²SCAN": {"on_each_member's_sign": {"agree": 2, "disagree": 0}, "on_each_pair's_order": {"agree": 1, "disagree": 0}, "mean_difference": 0.0, "mean_absolute_difference_as_percent_of_the_mean_size": 4.0, "mean_absolute_difference_in_changes_between_members_as_percent_of_their_mean_size": 4.0}, "PBEsol against r²SCAN": {"on_each_member's_sign": {"agree": 2, "disagree": 0}, "on_each_pair's_order": {"agree": 1, "disagree": 0}, "mean_difference": -0.035, "mean_absolute_difference_as_percent_of_the_mean_size": 5.0, "mean_absolute_difference_in_changes_between_members_as_percent_of_their_mean_size": 5.0}}}]}